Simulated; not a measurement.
{"material": "Pm-3m AuZn(110) on F-43m CdSe(110)", "family": "metals on semiconductors and insulators", "design": {"substrate": "CdSe F-43m", "film": "AuZn", "fit": 1}, "method": "One abrupt interface between two stoichiometric slabs in vacuum, at 0 K, with the film strained to the substrate. Indices are on the axes of each space group's standard setting. Each crystal was relaxed beforehand in r²SCAN+rVV10 in VASP. The learned potential PET-MAD ranked its faces and endings, and with D3 chose the arrangement, and but for magnetic metals and some other magnets set the film's thinning and inner displacements and each slab's far face, which DFT holds as they are. r²SCAN+rVV10 in our DFT code (PAW, 480 eV, dipole correction) relaxed up to 6 Å on each side of the interface, and the same atoms of each slab alone, for up to three pairs of endings. The values are those of the pair with the highest work of separation less the cost of its two cuts, which is the potential's less what the bare slabs gain in DFT. Band edges are those of the unstrained bulk crystals in HSE06, plus any spin–orbit shift from r²SCAN in VASP, lined up by the atoms' potentials in each slab's middle, and followed to the interface along any field there.", "check_against_measurements": {"summary": "The barriers were compared with published measurements on 249 pairs, whatever face was measured and with a pair's two barriers related by its measured gap, and were 0.45 eV off for electrons and 0.53 for holes (root mean square), with the largest misses on wide gaps. Their differences between two substrates under one metal beat predicting none, though for electrons only narrowly without the gaps of over 5 eV, but those between two metals on one substrate didn't: they were 0.44 eV off against 0.38, though 70% of those measured at 0.2 eV or more had the right sign. The works were compared with those of 62 pairs, mostly from liquid drops on ceramics or glass and then raised by 28% (the median by which the solid metals' calculated surface energies exceed their liquids' measured surface tensions), and were 0.76 J/m² too high on average, most of all on nitrides, SiC and diamond, and their differences were worse than predicting none (1.04 against 0.54 J/m²). The dipole is unchecked. Where two metals' barriers were calculated to differ by 0.65 eV or more, the measured difference was typically a third of that, so a ranking of metals is the calculation's, and may not hold in real contacts. The 25 electron barriers that were calculated at 0.6 eV or less, with 1.5 eV or more for holes, were 0.5 eV too low on average. About a fifth of the library was added after this comparison: most of its magnets, ordered alloys and semimetals, every crystal of over 24 atoms, and those with Pr, Nd or a noble gas. Eleven electron barriers with those metals, seven of them Cr's, were then 0.77 eV off, or 0.43 without Cr on BN, which was 2.2 eV too low. Three more were stopped unfinished.", "properties": {"electron barrier": {"bar": "missed, with an error in a change of substrate of 0.63 eV, against a bar of 0.40 and 1.31 for predicting no change", "least_change_taken_as_resolved": "0.65 eV"}, "hole barrier": {"bar": "missed, with an error in a change of substrate of 0.80 eV, against a bar of 0.40 and 1.71 for predicting no change", "least_change_taken_as_resolved": "0.8 eV"}}, "failed": {"a barrier's change between two metals on one substrate": "an error of 0.44 eV, against a bar of 0.40 and 0.38 for predicting no change", "work of separation": "an error in a change of 1.04 J/m², against a bar of 0.45 and 0.54 for predicting no change"}}, "warnings": ["Nothing tests how far the two crystals would react in time, or whether this interface could be grown. Other faces, endings or oxygen contents can give very different values."], "caution": "Some of these results are doubtful; see the notes after them.", "substrate": {"formula": "CdSe", "space_group": "F-43m", "lattice_lengths_A": [6.111, 6.111, 6.111], "face": "(110)", "cells_in_the_ending": 1, "outer_planes_before_relaxing": "CdSe, CdSe at 2.2 Å", "on_the_relaxed_bare_face": "each element's outermost atom lies at a depth of 0.0 Å for Se and 0.7 Å for Cd", "hse06_gap_eV": 1.39, "r2scan_rvv10_gap_without_spin_orbit_coupling_eV": 1.01, "spin_orbit_coupling_included": true, "bare_ionisation_energy_eV": 6.18, "bare_electron_affinity_eV": 4.79}, "film": {"formula": "AuZn", "space_group": "Pm-3m", "lattice_lengths_A": [3.14, 3.14, 3.14], "face": "(110)", "cells_in_the_ending": 1, "outer_planes_before_relaxing": "AuZn, AuZn at 2.2 Å", "on_the_relaxed_bare_face": "each element's outermost atom lies at a depth of 0.0 Å for Zn and 0.1 Å for Au", "note": "The lattice lengths are the unstrained crystal's, and the bare levels the strained film's.", "bare_work_function_eV": 4.95}, "fit": "2 cells of AuZn(110) on 1 of CdSe(110), with [1-10] along [1-10], in 26.4 Å² and 46 atoms; the film is strained by −2.7% and −2.7% in the plane and +3.2% along its normal", "values": {"electron_barrier_eV": 0.2, "hole_barrier_eV": 1.19, "work_of_separation_J_per_m2": 0.88, "shortest_distance_across_A": 2.48, "interface_dipole_eV": -0.04}, "standard_errors": {"electron_barrier_eV": 0.2, "hole_barrier_eV": 0.2, "interface_dipole_eV": 0.2}, "definitions": {"electron_barrier_eV": "The substrate's conduction edge less the Fermi level.", "hole_barrier_eV": "The Fermi level less the substrate's valence edge.", "work_of_separation_J_per_m2": "The energy to part the interface into two relaxed slabs, with the film still strained.", "shortest_distance_across_A": "The shortest distance between an atom of the substrate and one of the film.", "interface_dipole_eV": "How far joining raises the film's levels against the substrate's, from where a common vacuum level puts them.", "standard_errors": "Rough allowances for tied endings, a field in a slab, charge in r²SCAN's bands or a semimetal's gap on the k-mesh. They aren't statistical, and leave out the method's own error."}, "search": ["the learned potential PET-MAD, with D3's dispersion, relaxed 32 placings, and has a work of separation of 0.91 J/m² for this one", "CdSe ends, before relaxing and in one cell of its face, in CdSe, CdSe at 2.2 Å", "AuZn ends, before relaxing and in one cell of its face, in AuZn, AuZn at 2.2 Å"], "other_endings": [], "bonding": "shortest distance across 2.48 Å (Zn–Se, the film's atom first); contacts within 1.17 times their covalent radii and 0.7 Å of both atoms' shortest: Zn–Se 3.8 per nm² at 2.48 Å, Au–Cd 7.6 per nm² at 2.83–2.91 Å", "structure": {"cell_A": [[4.321, 0.0, 0.0], [0.0, 6.111, 0.0], [0.0, 0.0, 50.4]], "symbols": "Cd Se Cd Se Cd Se Cd Se Cd Se Cd Se Cd Se Cd Se Cd Se Cd Se Cd Se Au Zn Au Zn Au Zn Au Zn Au Zn Au Zn Au Zn Au Zn Au Zn Au Zn Au Zn Au Zn", "substrate_atoms": 22, "positions_from_the_learned_potential_A": [[0.0, 0.48, 8.04], [2.17, 1.69, 7.3], [2.17, 3.07, 9.53], [0.0, 4.6, 9.7], [0.01, 0.04, 11.85], [2.16, 1.57, 11.77], [2.16, 3.06, 13.96], [0.0, 4.58, 13.96], [0.0, 0.0, 16.12], [2.16, 1.53, 16.12], [2.16, 3.06, 18.28], [0.0, 4.58, 18.28], [0.0, 0.0, 20.44], [2.16, 1.53, 20.44], [2.16, 3.06, 22.6], [0.0, 4.58, 22.6], [4.3, 6.09, 24.78], [2.14, 1.5, 24.73], [2.13, 3.07, 26.83], [4.29, 4.58, 26.97], [4.26, 5.92, 29.23], [2.11, 1.45, 28.91], [2.04, 4.24, 42.97], [4.2, 5.76, 43.1], [4.21, 4.24, 40.66], [2.05, 5.77, 40.71], [2.05, 4.24, 38.41], [4.21, 5.77, 38.41], [4.22, 4.24, 36.18], [2.06, 5.79, 36.12], [2.07, 4.23, 33.91], [4.24, 5.72, 33.87], [4.26, 4.18, 31.47], [2.1, 5.66, 31.61], [2.04, 1.18, 42.97], [4.2, 2.71, 43.1], [4.21, 1.18, 40.66], [2.05, 2.71, 40.71], [2.05, 1.18, 38.41], [4.21, 2.71, 38.41], [4.22, 1.18, 36.1], [2.06, 2.69, 36.13], [2.08, 1.21, 33.81], [4.24, 2.77, 33.88], [4.25, 1.24, 31.77], [2.1, 2.77, 31.0]], "relaxed_positions_A": [[0.0, 0.48, 8.04], [2.17, 1.69, 7.3], [2.17, 3.07, 9.53], [0.0, 4.6, 9.7], [0.01, 0.04, 11.85], [2.16, 1.57, 11.77], [2.16, 3.06, 13.96], [0.0, 4.58, 13.96], [0.0, 0.0, 16.12], [2.16, 1.53, 16.12], [2.16, 3.06, 18.28], [0.0, 4.58, 18.28], [0.0, 0.0, 20.44], [2.16, 1.53, 20.44], [2.16, 3.06, 22.6], [0.0, 4.58, 22.6], [4.3, 6.1, 24.78], [2.14, 1.51, 24.73], [2.13, 3.09, 26.83], [4.29, 4.6, 26.97], [4.27, 5.96, 29.25], [2.11, 1.48, 28.92], [2.06, 4.2, 43.02], [4.22, 5.73, 43.14], [4.22, 4.21, 40.71], [2.06, 5.74, 40.76], [2.07, 4.21, 38.45], [4.23, 5.74, 38.45], [4.22, 4.2, 36.24], [2.06, 5.74, 36.12], [2.09, 4.19, 33.77], [4.25, 5.68, 33.92], [4.26, 4.21, 31.48], [2.1, 5.71, 31.56], [2.06, 1.15, 43.02], [4.22, 2.68, 43.14], [4.22, 1.15, 40.71], [2.06, 2.68, 40.76], [2.07, 1.15, 38.45], [4.23, 2.68, 38.45], [4.22, 1.16, 36.15], [2.06, 2.69, 36.11], [2.09, 1.16, 33.82], [4.25, 2.76, 33.91], [4.26, 1.24, 31.8], [2.1, 2.77, 31.04]], "largest_force_eV_per_A": 0.022}, "notes_on_the_results": {"known_limit": "Against measurements of liquid metals on crystals with a gap, this method's works of separation did worse than predicting no change. They are those of ideal, clean faces, and can be many times the measured ones, above all on diamond, SiC and nitrides. Our DFT code often warns that a k-mesh, which is shifted off Γ, lacks the crystal's symmetry. For 107 bulk crystals with that warning, the HSE06 gaps were within 0.1 eV of VASP's. Its effect on the slabs is untested. ", "warnings": ["The Fermi level has reached r²SCAN's own conduction band, whose carriers hold it back, so the barriers are less sure. The edges are read just behind the relaxed atoms."]}, "run_times": ["structure search with the learned potential PET-MAD and D3 (46 atoms): 102 s on 16 vCPUs (AMD EPYC).", "r²SCAN+rVV10 potentials and edges of a bulk crystal in our DFT code (2 atoms): 6 s on 16 vCPUs (Intel Xeon).", "HSE06 band edges of a bulk crystal in our DFT code (2 atoms): 11 s on 16 vCPUs (Intel Xeon).", "r²SCAN+rVV10 relaxation of a slab in our DFT code, 3 runs (22 to 46 atoms): 31 to 169 s each on 16 vCPUs (AMD EPYC, Intel Xeon).", "r²SCAN+rVV10 single point of a slab in our DFT code, 3 runs (22 to 46 atoms): 39 to 131 s each on 16 vCPUs (AMD EPYC, Intel Xeon)."]}